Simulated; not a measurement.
{"formula": "La11Mg9Pd4", "space_group": "Cmmm", "property": "magnetic ground state among collinear orders", "method": {"name": "r²SCAN", "program": "dft", "known_error": "On metals with no moment on V to Ni or in an f shell in our tests, it told rightly whether a magnet has a net moment or is an antiferromagnet in 4 of 7, gave moments to 7 of 18 that have no magnetic order, and made weak magnets' moments several times too large. Its competing phases and elements may have used any of our builds. Put on one zero, their energies agreed within 0.13 meV per atom in nine of ten, but about one magnetic run in fifty ended in another state."}, "notes": ["The moments are spins alone, and a site's is that within a sphere whose radius is about 0.4 of its atom's shortest bond.", "A label such as La1 counts that element's sites, in the structure's order."], "caution": "Some of these results are doubtful; see the notes after them.", "structure": {"cell": {"a": 15.319, "b": 23.02, "c": 3.928}, "sites": [["La", "2a", 0, 0, 0], ["La", "4g", 0.3089, 0, 0], ["La", "4i", 0, 0.1582, 0], ["La", "4i", 0, 0.3724, 0], ["La", "8p", 0.2549, 0.3291, 0], ["Mg", "2c", 0.5, 0, 0.5], ["Mg", "8q", 0.1037, 0.2619, 0.5], ["Mg", "8q", 0.1467, 0.0709, 0.5], ["Pd", "8q", 0.1507, 0.3995, 0.5]], "relaxed_in": "r²SCAN", "starting_structure": "a guess, made by putting other elements into a known structure and scaling its cell"}, "values": {"magnetic_order": "antiferromagnetic", "kind_of_order_is_decided_in_this_method": false, "net_moment_μB_per_formula_unit": 0.0, "site_moments_μB": {"La1": [0.1, -0.1], "La3": [0.19, -0.19]}, "list_of_orders": [{"order": "the ground state's order (spins opposed in all of the La3–La3 pairs at 8.75 Å)", "energy_meV_per_magnetic_atom": -3.3}, {"order": "spins opposed in half of the La3–La3 pairs at 8.75 Å", "energy_meV_per_magnetic_atom": -1.2}, {"order": "parallel spins", "energy_meV_per_magnetic_atom": 0}, {"order": "no moments", "energy_meV_per_magnetic_atom": 7.2}]}, "ground_state": {"method": "r²SCAN", "program": "dft", "energy_above_hull_meV_per_atom": 1}, "notes_on_the_results": {"notes": ["By their coarse meshes of k-points, the list's energies can be several meV off.", "The magnetic order is undecided, since the lowest states are too close to rank with confidence. One of them has a net moment of 1.0 μB per formula unit, and the values are for another. Spins are parallel out to 8.66 Å, and opposed in all of the La3–La3 pairs at 8.75 Å and in all at 9.59 Å. The spins form alternating (100) layers, 7.7 Å apart. DFT often gives a metal weak moments that the real one lacks, so this one's may not be real.", "This is the lowest state found from 13 collinear starts. The list's distances and energies, per magnetic atom, are from rougher runs with fewer k-points, on the structure relaxed from parallel spins. With the full k-points, and relaxed only where that promised a gain, this state lies 3.2 meV per magnetic atom below parallel spins. Relaxing this order promised next to no gain, so its structure is the one to which the parallel start relaxed. The atoms that count as magnetic here are 3/11 of the La."]}}